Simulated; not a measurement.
{"property": "how strain changes a point defect's energies", "host": "silicon", "formula": "Si", "defect": "an interstitial F paired with an interstitial O", "symbol": "F_i–O_i", "method": "Plane-wave PAW DFT, in a supercell of 256 sites with one k-point away from Γ, Gaussian smearing of 0.01 eV and no symmetry, at 0 K and without vibrations, dispersion or spin–orbit coupling. Each charge starts from its own lowest site, structure and spin, which a search of many sites, rebonded shapes and random moves had found in r²SCAN and HSE06, without strain and with an older build. HSE06 relaxed the atoms to 0.005 eV/Å without strain, and to 0.01 at each strain of the series. DD-r²SCAN and r²SCAN each moved the atoms again, without strain. Each method has its own lattice and elastic constants, and its cutoff's middle is 510 eV in HSE06, 570 eV in DD-r²SCAN and 570 eV in r²SCAN. DD-r²SCAN is a dielectric-dependent global hybrid on r²SCAN, whose 8.5% of exact exchange is the inverse of r²SCAN's optical permittivity. G₀W₀ gives only the slope of the host's gap, on r²SCAN's orbitals and lattice and among 6×6×6 k-points, and warned that its gap or screening isn't converged. Each relaxed cell was searched for lower electronic states. A strained one starts from the unstrained structure and magnetic order, so another form may come lower under strain. Dipoles come from the stress less the perfect supercell's, averaged over the defect's own symmetry. Charged formation energies have Kumagai and Oba's correction, with r²SCAN's static permittivity and its slope in the strain. Their dipoles take the band edge's own slope, in place of the program's estimated offset.", "known_error": "Against measurements, and as a share of their mean size, HSE06 missed the volumes of 12 dopants in Si, Ge, GaAs and diamond by 20% on average, the pressure shifts of 16 levels in Si, Ge, GaAs and InP by 19%, and the traceless dipoles of 6 defects in Si and diamond by 26%, with every clear sign right. Most of those levels' shifts are largely the band's own. No other host was checked, and so no oxide or nitride.", "definitions": "Strain and stress are positive in tension. The conventional cell's a lies along x and its b in the plane of x and y, and tensors are listed as xx, yy, zz, yz, xz and xy. The elastic dipole is minus the formation energy's slope in the strain, with the atoms' chemical potentials fixed. The relaxation volume is that energy's slope in the pressure, where 1 Å³ is 6.24 meV/GPa. It's the crystal's change of volume at a fixed number of sites. An atom's listed neighbours are only its nearest, and may leave out bonds that are over about a tenth longer. A charged defect's values depend on where its electrons go, and have the Fermi level tied to the valence band's top unless they name the conduction band. Where a strain splits either edge, dipoles and slopes take its mean, while the series takes the highest valence state and the lowest conduction one. Under biaxial strain the crystal is a film on the named plane with a free face, and under uniaxial stress a bar along the named direction with free sides, both by linear elasticity. Slopes are for the printed orientation under each equivalent plane or direction. The series takes at each sign the one that lowers the energy most, as if the defect could turn. Each charge is oriented and turned by itself, so the difference of two charges' printed slopes needn't be a level's.", "notes": [], "host_crystal": {"space_group": "Fd-3m", "a_b_c_Å": {"HSE06": [5.439, 5.439, 5.439], "DD-r²SCAN": [5.438, 5.438, 5.438], "r²SCAN": [5.444, 5.444, 5.444]}, "volume_per_atom_Å3": {"HSE06": 20.11, "DD-r²SCAN": 20.1, "r²SCAN": 20.17}, "bulk_modulus_GPa": {"HSE06": 98, "DD-r²SCAN": 99, "r²SCAN": 97}, "elastic_constants_in_HSE06_GPa": {"C11": 169, "C12": 63, "C44": 81}, "band_gap_eV": {"HSE06": 1.14, "DD-r²SCAN": 1.13, "r²SCAN": 0.77}, "gap_under_pressure_meV_per_GPa": {"HSE06": -17.8, "DD-r²SCAN": -17.0, "r²SCAN": -17.7, "G₀W₀": -15.4}, "dipole_to_add_per_unit_charge_for_the_conduction_band_in_HSE06_eV": [-1.7, -1.7, -1.7, 0.0, 0.0, 0.0]}, "states": [{"charge": 1, "net_spin_μB": 0, "structure_in_HSE06": {"point_group_within_0.04_Å": "m", "in_words": "One F lies between the sites, with 2 Si at 1.71 to 1.81 Å. One O lies between the sites, with 2 Si at 1.60 to 1.65 Å. The host's other largest moves are Si by 0.57 Å, Si by 0.55 Å, Si by 0.37 Å and Si by 0.32 Å.", "nearest_atoms_Å": ["O 0.78 -0.78 -0.46", "F -0.78 0.78 0.46", "Si 0.36 -0.36 1.03", "Si 1.84 -1.84 -1.15", "Si -1.42 1.42 -1.12", "Si -2.65 2.65 0.44"]}, "elastic_dipole_eV": {"HSE06": [13.0, 13.0, 13.7, 0.7, -0.7, -6.5], "DD-r²SCAN": [12.8, 12.8, 13.6, 0.7, -0.7, -6.6], "r²SCAN": [12.6, 12.6, 13.3, 0.7, -0.7, -6.5]}, "relaxation_volume_Å3": {"HSE06": 21.6, "DD-r²SCAN": 21.2, "r²SCAN": 21.3}, "relaxation_volume_with_the_Fermi_level_at_the_conduction_band_Å3": {"HSE06": 18.8, "DD-r²SCAN": 18.5, "r²SCAN": 18.5}, "slopes_of_the_formation_energy": {"meV_per_%_of_biaxial_strain": {"(0 0 1)": {"HSE06": -158, "DD-r²SCAN": -157, "r²SCAN": -155}, "(0 1 0), (1 0 0)": {"HSE06": -171, "DD-r²SCAN": -170, "r²SCAN": -167}}, "meV_per_%_of_strain_under_uniaxial_stress": {"[1 1 0]": {"HSE06": -5, "DD-r²SCAN": -3, "r²SCAN": -4}, "[1 -1 0]": {"HSE06": -143, "DD-r²SCAN": -144, "r²SCAN": -141}, "[1 0 -1], [0 1 1]": {"HSE06": -87, "DD-r²SCAN": -87, "r²SCAN": -85}, "[1 0 1], [0 1 -1]": {"HSE06": -72, "DD-r²SCAN": -72, "r²SCAN": -71}}}}, {"charge": -1, "net_spin_μB": 0, "structure_in_HSE06": {"point_group_within_0.04_Å": "m", "in_words": "One F lies between the sites, with 1 Si at 1.83 Å. One O lies between the sites, with 2 Si at 1.64 to 1.65 Å. The host's other largest moves are Si by 0.45 Å.", "nearest_atoms_Å": ["F -0.35 0.35 -1.08", "O 0.35 -0.35 1.08", "Si -0.76 0.76 1.56", "Si 0.85 -0.85 -0.41"]}, "Bader_charges_and_volumes_in_HSE06": "F -0.92 e and 11.0 Å³; O -1.69 e and 14.4 Å³", "elastic_dipole_eV": {"HSE06": [8.7, 8.7, 8.7, 5.4, -5.4, -3.6], "DD-r²SCAN": [8.9, 8.9, 8.8, 5.6, -5.6, -3.7], "r²SCAN": [8.7, 8.7, 8.7, 5.5, -5.5, -3.7]}, "relaxation_volume_Å3": {"HSE06": 14.2, "DD-r²SCAN": 14.3, "r²SCAN": 14.4}, "relaxation_volume_with_the_Fermi_level_at_the_conduction_band_Å3": {"HSE06": 17.1, "DD-r²SCAN": 17.1, "r²SCAN": 17.2}, "slopes_of_the_formation_energy": {"meV_per_%_of_biaxial_strain": {"(0 0 1), (0 1 0), (1 0 0)": {"HSE06": -110, "DD-r²SCAN": -112, "r²SCAN": -110}}, "meV_per_%_of_strain_under_uniaxial_stress": {"[1 1 0]": {"HSE06": -13, "DD-r²SCAN": -13, "r²SCAN": -12}, "[1 -1 0]": {"HSE06": -89, "DD-r²SCAN": -92, "r²SCAN": -91}, "[1 0 -1], [0 1 1]": {"HSE06": -109, "DD-r²SCAN": -112, "r²SCAN": -110}, "[1 0 1], [0 1 -1]": {"HSE06": 6, "DD-r²SCAN": 7, "r²SCAN": 7}}}}], "levels": [{"transition": "(+1/-1)", "above_the_valence_band_eV": {"HSE06": 0.74, "DD-r²SCAN": 0.69, "r²SCAN": 0.48}, "growth_of_its_distance_from_the_valence_band_meV_per_GPa": {"HSE06": -23, "DD-r²SCAN": -21, "r²SCAN": -22}, "growth_of_its_distance_from_the_conduction_band_meV_per_GPa": {"HSE06": 5, "DD-r²SCAN": 4, "r²SCAN": 4}}], "agreement_of_the_methods": "Each of the defect's volumes and slopes has 3 methods. Of the 15 that aren't close to zero, they agree on every sign, and their range is a median 2% of the largest size. They agree on the order of the charges' volumes.", "series_in_HSE06": {"hydrostatic_pressure": {"volume_change_%": [-1.5, 0.0, 1.5], "pressure_GPa": [1.52, 0.0, -1.42], "band_gap_eV": [1.109, 1.136, 1.162], "charge_+1": {"change_in_formation_energy_meV": [199, 0, -197], "the_same_at_the_conduction_band_meV": [172, 0, -171], "mean_distance_from_F_to_its_2_nearest_Si_Å": [1.762, 1.763, 1.764], "mean_distance_from_O_to_its_2_nearest_Si_Å": [1.629, 1.628, 1.627]}, "charge_-1": {"change_in_formation_energy_meV": [132, 0, -129], "mean_distance_from_F_to_its_1_nearest_Si_Å": [1.83, 1.826, 1.821], "mean_distance_from_O_to_its_2_nearest_Si_Å": [1.644, 1.645, 1.646]}, "(+1/-1)_above_the_valence_band_eV": [0.703, 0.736, 0.77]}, "biaxial_strain_on_(0 0 1)_unless_another_is_named": {"strain_%": [-2.0, -1.0, 0.0, 1.0, 2.0], "stress_GPa": [-3.92, -1.9, 0.0, 1.8, 3.49], "volume_change_per_unit_strain": 1.26, "band_gap_eV": [0.89, 1.015, 1.136, 0.965, 0.8], "rise_of_the_valence_top_beyond_its_mean_slope_meV": [97, 46, 0, 86, 169], "what_spin–orbit_coupling_would_add_to_that_rise_meV": [0, 0, 0, -14, -15], "charge_+1": {"plane": ["(0 0 1)", "(0 0 1)", null, "(0 1 0)", "(0 1 0)"], "change_in_formation_energy_meV": [408, 203, 0, -87, -179], "the_same_at_the_conduction_band_meV": [162, 82, 0, -258, -515], "mean_distance_from_F_to_its_2_nearest_Si_Å": [1.765, 1.764, 1.763, 1.765, 1.768], "mean_distance_from_O_to_its_2_nearest_Si_Å": [1.63, 1.629, 1.628, 1.627, 1.627]}, "charge_-1": {"change_in_formation_energy_meV": [124, 64, 0, -195, -386], "mean_distance_from_F_to_its_1_nearest_Si_Å": [1.829, 1.828, 1.826, 1.824, 1.822], "mean_distance_from_O_to_its_2_nearest_Si_Å": [1.644, 1.644, 1.645, 1.646, 1.646]}, "(+1/-1)_above_the_valence_band_eV": [0.595, 0.667, 0.736, 0.682, 0.632]}, "uniaxial_stress_along_[1 1 0]_unless_another_is_named": {"strain_%": [-1.0, 0.0, 1.0], "stress_GPa": [-1.76, 0.0, 1.7], "volume_change_per_unit_strain": 0.59, "band_gap_eV": [1.027, 1.136, 1.048], "rise_of_the_valence_top_beyond_its_mean_slope_meV": [74, 0, 40], "what_spin–orbit_coupling_would_add_to_that_rise_meV": [-13, 0, -5], "charge_+1": {"direction": ["[1 1 0]", null, "[1 -1 0]"], "change_in_formation_energy_meV": [78, 0, -104], "the_same_at_the_conduction_band_meV": [-31, 0, -192], "mean_distance_from_F_to_its_2_nearest_Si_Å": [1.762, 1.763, 1.762], "mean_distance_from_O_to_its_2_nearest_Si_Å": [1.627, 1.628, 1.627]}, "charge_-1": {"direction": ["[1 0 1]", null, "[1 0 -1]"], "change_in_formation_energy_meV": [-81, 0, -149], "mean_distance_from_F_to_its_1_nearest_Si_Å": [1.822, 1.826, 1.82], "mean_distance_from_O_to_its_2_nearest_Si_Å": [1.645, 1.645, 1.646]}, "(+1/-1)_above_the_valence_band_eV": [0.657, 0.736, 0.714]}}, "run_times": ["HSE06 relaxation and search for lower states of the perfect supercell, in the DFT code (256 atoms): 48 s on one H200.", "HSE06 relaxation and search for lower states, in the DFT code (258 atoms): 65 s on one H100.", "HSE06 relaxations and searches for lower states under strain of the perfect supercell, in the DFT code, 7 runs (256 atoms): 78 to 147 s each on one H200.", "HSE06 relaxations and searches for lower states under strain, in the DFT code, 2 runs (258 atoms): 376 to 394 s each on one H200.", "HSE06 relaxation and search for lower states, in the DFT code (258 atoms): 65 s on one H200.", "DD-r²SCAN relaxation and search for lower states of the perfect supercell, in the DFT code (256 atoms): 62 s on one H200.", "DD-r²SCAN relaxation and search for lower states, in the DFT code (258 atoms): 71 s on one H100.", "DD-r²SCAN relaxation and search for lower states, in the DFT code (258 atoms): 76 s on one H200.", "r²SCAN relaxation and search for lower states of the perfect supercell, in the DFT code (256 atoms): 229 s on 16 vCPUs (AMD EPYC).", "r²SCAN relaxation and search for lower states, in the DFT code, 2 runs (258 atoms): 175 to 212 s each on 16 vCPUs (AMD EPYC)."]}